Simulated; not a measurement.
{"formula": "Y2CuIn3", "space_group": "P3m1", "property": "Bader charges", "method": {"name": "r²SCAN, with Bader's analysis of the density", "program": "our DFT code", "known_error": "In our tests on over 100 crystals, our DFT code's and VASP's mean charges of an element differed by 0.01 e in the median, and by about 0.3 e at most, in perchlorates, where our DFT code's match a calculation with all the electrons."}, "notes": ["Sites are numbered by element in the order of the structure's list, and are given only where an element's atoms differ by 0.05 e or more.", "A Bader charge is not an oxidation state: in a salt it's usually smaller, and in an alloy it also counts how the atoms share the space.", "Our own script averages the atoms' charges, and gives any maximum of the density on a bond between two like atoms of a non-metal or metalloid to those atoms.", "Electrons between the atoms, as in an electride, count as an atom's unless the density has a maximum there."], "caution": "The crystal's structure or ground state is in some doubt; see the notes after the results.", "structure": {"cell": {"a": 4.688, "c": 7.492}, "sites": [["Y", "1a", 0, 0, 0], ["Y", "1a", 0, 0, 0.4598], ["Cu", "1b", "1/3", "2/3", 0.1737], ["In", "1b", "1/3", "2/3", 0.7893], ["In", "1c", "2/3", "1/3", 0.2425], ["In", "1c", "2/3", "1/3", 0.6704]], "relaxed_in": "r²SCAN", "starting_structure": "a guess, made by putting other elements into another crystal's structure, and relaxing or resizing it with learned potentials"}, "values": {"mean_charges_e": {"Y": 1.57, "Cu": -0.8, "In": -0.78}, "charges_of_unlike_sites_e": {"In1": -0.7, "In2": -0.85, "In3": -0.8}, "mean_basin_volumes_Å3": {"Y": 17.5, "Cu": 21.0, "In": 28.8}}, "ground_state": {"method": "r²SCAN", "program": "our DFT code", "energy_above_hull_meV_per_atom": 7, "magnetic_order": "none"}, "notes_on_the_results": {"notes": ["The remaining notes are on the crystal's structure and ground state.", "Learned potentials relaxed some other structures of this formula and put them higher, and DFT didn't calculate them, so one may still be lower."]}, "run_times": {"this_property": ["Our DFT code, r²SCAN single point with Bader charges (6 atoms, 756 k-points): 18 s on 4 vCPUs (AMD EPYC)."]}}